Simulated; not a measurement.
{"property": "binding of a point defect to a dislocation", "host": "Cu", "host_structure": "fcc", "dislocation": "1/2⟨110⟩ 60° dislocation", "burgers_vector": "1/2⟨110⟩, 2.52 Å long", "line": "⟨110⟩", "glide_plane": "{111}", "defect": "Ge in place of Cu", "series": ["Substitutes for Cu, and its vacancy, at the 1/2⟨110⟩ 60° dislocation in Cu, by defect", "Ge in place of Cu at the dislocations of Cu, by dislocation", "Substitutional Ge at the 1/2⟨110⟩ 60° dislocation in fcc elements, by host"], "definition": "The defect's energy in the perfect crystal less that at its best place found at the core, each over the same cell without it, so that a positive value means attraction. The defect is defined by the atoms added and removed, and may take any shape.", "cell": "A periodic cell of 630 atoms, 7.6 Å long along the line, has two straight dislocations of opposite sign. Each lies 22 Å from the nearest other, and the cell was strained to cancel its mean normal stresses across the line, which leaves shear stresses of up to 0.9 GPa. Like dislocations repeat every 38 Å on a glide plane, which makes a split or spread core narrower than a lone one. One dislocation takes the defect.", "method": "Plane-wave PAW DFT in our DFT code, at 0 K, with no vibrations or spin–orbit coupling. Every run has a cutoff of 330 eV (the middle of its fade, and below the program's default for many elements), with our DFT code's larger frozen core for Cu, and Gaussian smearing of 0.25 eV. PBEsol relaxed the structures, at its own lattice. The values in r²SCAN and RPBE are single points on those, scaled to each one's own volume. Each supercell's energy follows our DFT code's search for lower electronic states, magnetic ones included. The reference is a perfect supercell of 243 atoms with the same length along the line. Forces are under 0.02 eV/Å, with the atoms over 10 Å across the line from the defect held, on a 1×1×2 k-mesh that is shifted by a quarter step. Half-shifted meshes of 2×3×8 and 3×3×8 in the two cells, run from the same moments with no new search, change PBEsol's binding by -0.11 eV, which is added to each method's value. They also decide between places within 0.08 eV.", "search": "At the core the learned potential PET-MAD made 42 relaxations, from unlike sites and from random leaps. DFT relaxed 4 structures: the lowest of those and some sites picked for their strain or bonding. The perfect crystal was searched likewise, with 1 in DFT.", "known_errors": "This kind of calculation narrowly missed its check against measurements. r²SCAN gave 9 of 13 bindings within a factor of 1.5 (median error 18%), while H in Al, N in Fe, O in Ta and Ag in Al were 36 to 70% too weak. Differences between like cases had 13 of 16 signs right, but a median error of 53%, where 50% was allowed. That covers only the hosts Al, Fe, Ni, Cu, Ag, Ta and W. In a test with embedded-atom potentials, this cell bound a vacancy 15% more strongly in Al and 26% more strongly in Cu than a cell over twice as wide. In 5 DFT repeats, a line at least half as long again changed the binding by 0.015 eV (3%) on average. In 11 random cases, a search twice as wide and from another seed changed none by over 0.03 eV (3%). On nine bindings in Al, Cu, Mo and W, eight of them in smaller cells, r²SCAN in VASP differed by 0.012 eV (2%) on average, and by at most 0.035 eV (9%). On 27 in Al, Nb and Ta it differed by 0.029 eV (4%) on average, and most for Fe, whose moments differed too: by 0.12 eV (14%) in Ta, and by 0.23 eV in Nb, where our DFT code found no binding. In 58 tests of r²SCAN, PBEsol and RPBE on small cells, these settings gave forces within 0.5% of those at 600 eV with the default cores.", "binding_energy_eV": {"PBEsol": 0.16, "r²SCAN": 0.15, "RPBE": 0.1}, "agreement": "All find attraction. They span 0.06 eV, or 44% of their mean size.", "by_place": {"about": "PBEsol's binding at each unlike place that it relaxed, on the relaxations' mesh, plus the finer meshes' change of the best place's binding. So the other rows can be 0.1 eV off.", "columns": ["x from the core's middle (Å)", "y", "the clean site's volume (% over the crystal's)", "nearest atoms", "binding (eV)"], "rows": [[3.7, 1.3, 3.9, "12 Cu at 2.46–2.79 Å", 0.16], [-3.2, 1.3, 5.9, "13 Cu at 2.46–3.05 Å", 0.14], [-3.4, -0.8, -2.9, "11 Cu at 2.42–2.60 Å", 0.03], [15.7, -0.4, -0.2, "12 Cu at 2.52–2.56 Å", 0.01, "between the dislocations"]]}, "structures_in_PBEsol": {"about": "Of the main states. Atoms are given in Å from the guest, with z along the line, and at the core y normal to {111}. The crystal's nearest neighbours are 2.52 Å apart. A Löwdin charge depends on its basis, and suits only a comparison of the two places.", "clean_core": {"atoms_unlike_the_crystal's_by_common_neighbour_analysis_in_2.52_ang_of_line": {"hcp": 6, "other": 5}}, "at_the_core": {"ang_from_the_core's_middle": 3.9, "side": "away from the extra half-plane (stretched)", "clean_site's_Voronoi_volume_percent_over_the_crystal's": 3.9, "nearest_atoms": "12 Cu at 2.46–2.79 Å", "ang_off_its_site": 0.01, "host_atoms_that_moved_over_0.3_bonds": 0, "Lowdin_charge_e": -1.16, "moment_added_to_the_cell_muB": 0.0, "atoms": ["Ge 0.00 0.00 0.00", "Cu -0.79 -2.09 1.02", "Cu -0.88 2.01 -1.16", "Cu 1.45 2.04 0.25", "Cu 1.33 -2.10 -0.39", "Cu 0.01 -0.01 2.53", "Cu 0.00 -0.01 -2.54", "Cu 2.34 0.03 -1.06", "Cu -0.88 2.02 1.38", "Cu -2.33 -0.03 1.19", "Cu -2.33 -0.03 -1.35", "Cu -0.80 -2.11 -1.52", "Cu 2.36 0.02 1.48", "Cu 1.33 -2.11 2.14", "Cu 1.44 2.04 -2.29", "Cu -2.90 -2.12 -0.19", "Cu 1.44 2.03 2.77", "Cu -3.17 2.00 0.03"]}, "in_the_perfect_crystal": {"nearest_atoms": "12 Cu at 2.54 Å", "ang_off_its_site": 0.0, "host_atoms_that_moved_over_0.3_bonds": 0, "Lowdin_charge_e": -1.18, "moment_added_to_the_cell_muB": 0.0, "atoms": ["Ge 0.00 0.00 0.00", "Cu 0.00 0.00 -2.54", "Cu 0.00 0.00 2.54", "Cu -0.74 2.08 1.27", "Cu 0.74 -2.08 -1.27", "Cu -2.20 0.00 1.27", "Cu 1.47 2.08 0.00", "Cu -1.47 -2.08 0.00", "Cu 0.74 -2.08 1.27", "Cu 2.21 0.00 1.27", "Cu 2.20 0.00 -1.27", "Cu -2.21 0.00 -1.27", "Cu -0.74 2.08 -1.27", "Cu 1.46 2.07 2.53", "Cu -1.46 -2.07 -2.53", "Cu -1.46 -2.07 2.53", "Cu 1.46 2.07 -2.53", "Cu -2.93 2.07 0.00", "Cu 2.93 -2.07 0.00"]}}, "run_times": ["PBEsol relaxation of the host alone in the dipole's cell, with a search for lower electronic states, in our DFT code (630 atoms): 127 s on one H100.", "a search of a defect's sites and shapes, with the learned potential PET-MAD, 2 runs (243 to 630 atoms): 107 to 133 s each on 16 vCPUs (AMD EPYC).", "PBEsol relaxation of the defect in the dipole's cell, with a search for lower electronic states, in our DFT code, 4 runs (630 atoms): 118 to 119 s each on one H100.", "PBEsol single point of the host alone in the dipole's cell, on a finer mesh, in our DFT code (630 atoms): 132 s on one H100.", "PBEsol single point of the defect in the dipole's cell, on a finer mesh, in our DFT code, 2 runs (630 atoms): 245 to 249 s each on one H100.", "r²SCAN single point of the defect in the dipole's cell, with a search for lower electronic states, in our DFT code (630 atoms): 185 s on one H100.", "r²SCAN single point of the host alone in the dipole's cell, with a search for lower electronic states, in our DFT code (630 atoms): 168 s on one H200.", "RPBE single point of the defect in the dipole's cell, with a search for lower electronic states, in our DFT code (630 atoms): 113 s on one H100.", "RPBE single point of the host alone in the dipole's cell, with a search for lower electronic states, in our DFT code (630 atoms): 108 s on one H200.", "PBEsol relaxation of the host alone in the perfect supercell, with a search for lower electronic states, in our DFT code (243 atoms): 452 s on 16 vCPUs (AMD EPYC).", "PBEsol relaxation of the defect in the perfect supercell, with a search for lower electronic states, in our DFT code (243 atoms): 744 s on 16 vCPUs (AMD EPYC).", "PBEsol single point of the host alone in the perfect supercell, on a finer mesh, in our DFT code (243 atoms): 25 s on one H100.", "PBEsol single point of the defect in the perfect supercell, on a finer mesh, in our DFT code (243 atoms): 22 s on one H100.", "r²SCAN single point of the defect in the perfect supercell, with a search for lower electronic states, in our DFT code (243 atoms): 29 s on one H100.", "r²SCAN single point of the host alone in the perfect supercell, with a search for lower electronic states, in our DFT code (243 atoms): 711 s on 16 vCPUs (AMD EPYC).", "RPBE single point of the defect in the perfect supercell, with a search for lower electronic states, in our DFT code (243 atoms): 19 s on one H100.", "RPBE single point of the host alone in the perfect supercell, with a search for lower electronic states, in our DFT code (243 atoms): 420 s on 16 vCPUs (AMD EPYC)."]}